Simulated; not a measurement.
{"material": "amorphous Si₇₀Al₂₃Ti₇ oxide", "family": "silicate, aluminate and oxynitride glasses", "design": {"Al": 23, "Mg": 0, "Sr": 0, "La": 0, "Y": 0, "Sc": 0, "Ta": 0, "Ti": 7, "nitrogen": 0}, "nominal_atomic_percent": {"Si": 24.26, "Al": 7.97, "Ti": 2.43, "O": 65.34}, "method": "One small cell of this glass, which a learned potential quenched from the melt. r²SCAN in the DFT code relaxed the atoms without spin, in a cell whose volume the potential had set, and HSE06 was run on the result. A gap lies between a cell's highest filled and lowest empty levels at Γ, so tail and defect states count. The formation energy is from the elements' crystals and O₂ and N₂ molecules, with no correction. The quench is many orders of magnitude faster than any real melt's, and the glass has no hydrogen or pores, so a deposited film may be denser or lighter. This composition may crystallise or unmix when it is really melted.", "check_against_measurements": "None of these values has been checked against measurements.", "atoms_in_the_cell": {"Al": 6, "O": 51, "Si": 19, "Ti": 2}, "shows_crystalline_order": false, "formation_energy_ev_per_atom": -2.957, "r2scan_gap_ev": 3.927, "hse06_gap_ev": 5.335, "relaxation": {"converged": true, "steps": 5, "energy_change_ev": -0.065, "largest_force_left_ev_per_angstrom": 0.045}, "structure_from_the_learned_potential": {"cubic_cell_side_angstrom": 10.489, "positions_angstrom": {"Al": [[8.508, 9.801, 5.107], [6.562, 9.491, 0.984], [0.351, 10.058, 3.924], [7.904, 7.557, 2.922], [9.79, 9.219, 1.177], [1.1, 7.339, 1.953]], "O": [[9.986, 4.161, 7.239], [4.1, 0.82, 9.351], [3.873, 6.412, 7.705], [3.713, 3.449, 5.212], [6.383, 7.065, 7.06], [3.884, 9.54, 3.273], [4.46, 7.008, 3.493], [3.927, 8.504, 9.197], [5.29, 8.424, 1.389], [0.902, 5.668, 2.391], [10.182, 4.576, 4.608], [5.754, 2.098, 6.291], [5.288, 10.102, 6.963], [4.977, 4.428, 3.11], [7.813, 0.16, 6.455], [0.439, 8.932, 2.549], [1.828, 6.757, 9.321], [9.031, 4.246, 2.37], [1.842, 0.5, 4.043], [3.615, 2.878, 7.778], [10.041, 2.591, 9.372], [2.652, 3.306, 2.628], [2.823, 0.918, 1.61], [8.544, 2.108, 1.002], [10.483, 7.648, 0.479], [7.91, 4.005, 8.892], [10.044, 0.144, 0.232], [5.907, 5.609, 9.287], [5.525, 3.001, 9.523], [6.192, 0.469, 1.812], [6.547, 9.725, 9.748], [8.113, 8.8, 1.644], [7.612, 8.175, 4.747], [10.092, 5.333, 9.6], [4.448, 1.692, 3.456], [6.336, 0.321, 4.487], [8.647, 6.156, 6.17], [3.008, 2.957, 10.435], [10.065, 7.745, 8.355], [6.412, 5.816, 4.818], [6.988, 2.611, 3.083], [0.683, 2.383, 1.172], [5.462, 4.557, 6.93], [6.905, 4.139, 0.867], [0.726, 6.331, 6.225], [2.73, 7.728, 1.67], [6.764, 6.388, 2.393], [9.354, 6.736, 3.288], [2.136, 8.432, 7.303], [9.21, 0.137, 3.756], [10.281, 9.212, 5.513]], "Si": [[7.865, 3.286, 1.856], [3.146, 0.448, 3.118], [4.084, 8.155, 2.378], [4.63, 3.241, 6.56], [7.265, 6.826, 5.716], [2.945, 7.522, 8.408], [5.628, 5.899, 3.393], [4.04, 2.417, 9.29], [2.271, 2.43, 1.291], [10.019, 5.264, 3.126], [3.912, 3.356, 3.618], [6.292, 0.572, 6.134], [5.41, 5.939, 7.768], [6.575, 4.201, 9.786], [9.954, 1.753, 0.295], [9.525, 4.016, 8.789], [6.134, 1.24, 3.17], [0.219, 6.836, 9.549], [10.002, 5.25, 6.046]], "Ti": [[5.058, 9.866, 8.794], [0.475, 8.023, 6.784]]}}, "structure_relaxed_by_dft": {"cubic_cell_side_angstrom": 10.489, "positions_angstrom": {"Al": [[8.529, 9.802, 5.111], [6.554, 9.48, 0.956], [0.346, 10.051, 3.929], [7.885, 7.55, 2.915], [9.788, 9.226, 1.188], [1.109, 7.337, 1.94]], "O": [[9.984, 4.175, 7.241], [4.122, 0.823, 9.368], [3.859, 6.396, 7.728], [3.721, 3.428, 5.218], [6.361, 7.066, 7.067], [3.883, 9.536, 3.236], [4.433, 7.004, 3.479], [3.947, 8.489, 9.225], [5.301, 8.397, 1.373], [0.894, 5.672, 2.406], [10.175, 4.594, 4.619], [5.771, 2.1, 6.301], [5.318, 10.12, 6.981], [4.954, 4.432, 3.117], [7.842, 0.17, 6.457], [0.443, 8.922, 2.55], [1.825, 6.768, 9.339], [9.033, 4.252, 2.379], [1.841, 0.49, 4.023], [3.619, 2.863, 7.785], [10.06, 2.599, 9.367], [2.65, 3.285, 2.633], [2.818, 0.909, 1.586], [8.554, 2.117, 0.989], [10.476, 7.644, 0.478], [7.921, 4.014, 8.899], [10.045, 0.153, 0.238], [5.908, 5.614, 9.287], [5.536, 3.009, 9.521], [6.2, 0.453, 1.811], [6.54, 9.748, 9.725], [8.106, 8.797, 1.641], [7.599, 8.18, 4.749], [10.095, 5.339, 9.599], [4.448, 1.685, 3.431], [6.35, 0.33, 4.49], [8.637, 6.174, 6.18], [3.015, 2.964, 10.433], [10.063, 7.756, 8.362], [6.391, 5.819, 4.823], [6.991, 2.603, 3.065], [0.69, 2.382, 1.168], [5.454, 4.554, 6.939], [6.912, 4.147, 0.866], [0.712, 6.351, 6.23], [2.734, 7.726, 1.638], [6.737, 6.384, 2.394], [9.327, 6.741, 3.303], [2.146, 8.42, 7.317], [9.204, 0.112, 3.736], [10.284, 9.189, 5.502]], "Si": [[7.871, 3.292, 1.852], [3.138, 0.434, 3.091], [4.086, 8.148, 2.354], [4.632, 3.224, 6.57], [7.246, 6.836, 5.722], [2.95, 7.522, 8.438], [5.608, 5.901, 3.401], [4.053, 2.419, 9.297], [2.279, 2.423, 1.282], [10.006, 5.286, 3.145], [3.912, 3.335, 3.624], [6.318, 0.576, 6.139], [5.4, 5.934, 7.773], [6.58, 4.21, 9.782], [9.96, 1.76, 0.284], [9.531, 4.021, 8.79], [6.144, 1.227, 3.162], [0.216, 6.839, 9.546], [9.991, 5.272, 6.057]], "Ti": [[5.051, 9.868, 8.79], [0.482, 8.039, 6.801]]}}, "run_times": ["a learned potential's quench at 7 K/ps in LAMMPS, 4 melts to a run, 4 runs (401 atoms): 4,444 to 4,530 s each on 4 vCPUs (AMD EPYC).", "a learned potential's quench of 6 small cells in LAMMPS (78 atoms): 210 s on 4 vCPUs (AMD EPYC).", "r²SCAN relaxation, 6 runs (78 atoms): 27 to 64 s each on 16 vCPUs (AMD EPYC, Intel Xeon).", "r²SCAN single point, 6 runs (78 atoms): 9 to 15 s each on 16 vCPUs (Intel Xeon).", "HSE06 single point, 6 runs (78 atoms): 15 to 35 s each on 16 vCPUs (AMD EPYC, Intel Xeon)."]}